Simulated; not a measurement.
{"material": "Pm-3m VTc(110) on I-42d CdSnP₂(110)", "family": "metals on semiconductors and insulators", "design": {"substrate": "CdSnP2", "film": "VTc", "fit": 1}, "method": "One abrupt interface between two stoichiometric slabs in vacuum, at 0 K, with the film strained to the substrate. Each crystal was relaxed beforehand in r²SCAN+rVV10 in VASP. The learned potential PET-MAD ranked its faces and endings, and with D3 chose the arrangement, and but for a ferromagnet set the film's thinning and inner displacements and each slab's far face, which DFT holds as they are. r²SCAN+rVV10 in our DFT code (PAW, 480 eV, dipole correction) relaxed up to 6 Å on each side of the interface, and the same atoms of each slab alone, for up to three pairs of endings. The values are those of the pair with the highest work of separation less what its two cuts cost in the potential. Band edges are those of the unstrained bulk crystals in HSE06, plus any spin–orbit shift from r²SCAN in VASP, lined up by the atoms' potentials in each slab's middle, and followed to the interface along any field there.", "check_against_measurements": {"summary": "The barriers were compared with published measurements on 249 pairs, whatever face was measured and with a pair's two barriers related by its measured gap, and were 0.45 eV off for electrons and 0.53 for holes (root mean square), with the largest misses on wide gaps. Their differences between two substrates under one metal beat predicting none, though for electrons only narrowly without the gaps of over 5 eV, but those between two metals on one substrate didn't: they were 0.44 eV off against 0.38, though 70% of those measured at 0.2 eV or more had the right sign. The works were compared with those of 62 pairs, mostly from liquid drops on ceramics or glass and then raised by 28% (the median by which the solid metals' calculated surface energies exceed their liquids' measured surface tensions), and were 0.76 J/m² too high on average, most of all on nitrides, SiC and diamond, and their differences were worse than predicting none (1.04 against 0.54 J/m²). The dipole is unchecked. Where two metals' barriers were calculated to differ by 0.65 eV or more, the measured difference was typically a third of that, so a ranking of metals is the calculation's, and may not hold in real contacts. The 25 electron barriers that were calculated at 0.6 eV or less, with 1.5 eV or more for holes, were 0.5 eV too low on average. About a fifth of the library was added after this comparison: most of its magnets, ordered alloys and semimetals, every crystal of over 24 atoms, and those with Pr, Nd or a noble gas. Eleven electron barriers with those metals, seven of them Cr's, were then 0.77 eV off, or 0.43 without Cr on BN, which was 2.2 eV too low. Three more were stopped unfinished.", "properties": {"electron barrier": {"bar": "missed, with an error in a change of substrate of 0.63 eV, against a bar of 0.40 and 1.31 for predicting no change", "least_change_taken_as_resolved": "0.65 eV"}, "hole barrier": {"bar": "missed, with an error in a change of substrate of 0.80 eV, against a bar of 0.40 and 1.71 for predicting no change", "least_change_taken_as_resolved": "0.8 eV"}}, "failed": {"a barrier's change between two metals on one substrate": "an error of 0.44 eV, against a bar of 0.40 and 0.38 for predicting no change", "work of separation": "an error in a change of 1.04 J/m², against a bar of 0.45 and 0.54 for predicting no change"}}, "known_limit": "Against measurements of liquid metals on crystals with a gap, this method's works of separation did worse than predicting no change. They are those of ideal, clean faces, and can be many times the measured ones, above all on diamond, SiC and nitrides. Our DFT code often warns that a k-mesh, which is shifted off Γ, lacks the crystal's symmetry. For 107 bulk crystals with that warning, the HSE06 gaps were within 0.1 eV of VASP's. Its effect on the slabs is untested.", "warnings": ["Nothing tests whether the two crystals would react, or whether this interface could be grown. Other faces, endings or oxygen contents can give very different values."], "caution": "Some of these results are doubtful; see the notes after them.", "substrate": {"formula": "CdSnP2", "space_group": "I-42d", "lattice_lengths_A": [5.911, 5.911, 11.564], "face": "(110)", "cells_in_the_ending": 1, "outer_planes_before_relaxing": "CdSnP₂, CdSnP₂ at 2.1 Å", "hse06_gap_eV": 1.2, "spin_orbit_coupling_included": true, "bare_ionisation_energy_eV": 5.59, "bare_electron_affinity_eV": 4.39}, "film": {"formula": "VTc", "space_group": "Pm-3m", "lattice_lengths_A": [3.003, 3.003, 3.003], "face": "(110)", "cells_in_the_ending": 1, "outer_planes_before_relaxing": "VTc, VTc at 2.1 Å", "bare_work_function_eV": 4.98}, "fit": "4 cells of VTc(110) on 1 of CdSnP₂(110), with [1-1-2] along [1-11], in 48.3 Å² and 92 atoms; the film is strained by −1.6% and −3.7% in the plane and +2.1% along its normal", "values": {"electron_barrier_eV": -0.02, "hole_barrier_eV": 1.22, "work_of_separation_J_per_m2": 2.91, "shortest_distance_across_A": 2.31, "interface_dipole_eV": 0.61}, "standard_errors": {"electron_barrier_eV": 0.2, "hole_barrier_eV": 0.2}, "definitions": {"electron_barrier_eV": "The substrate's conduction edge less the Fermi level.", "hole_barrier_eV": "The Fermi level less the substrate's valence edge.", "work_of_separation_J_per_m2": "The energy to part the interface into two relaxed slabs, with the film still strained.", "shortest_distance_across_A": "The shortest distance between an atom of the substrate and one of the film.", "interface_dipole_eV": "How far joining raises the film's levels against the substrate's, from where a common vacuum level puts them.", "standard_errors": "Rough allowances for tied endings, a field in a slab or charge in r²SCAN's bands. They aren't statistical, and leave out the method's own error."}, "search": ["the learned potential PET-MAD, with D3's dispersion, relaxed 32 placings, and has a work of separation of 2.92 J/m² for this one", "CdSnP₂ ends, before relaxing and in one cell of its face, in CdSnP₂, CdSnP₂ at 2.1 Å", "VTc ends, before relaxing and in one cell of its face, in VTc, VTc at 2.1 Å"], "other_endings": [], "bonding": "shortest distance across 2.31 Å (Tc–P, the film's atom first); contacts within 1.17 times their covalent radii and 0.7 Å of both atoms' shortest: Tc–P 8.3 per nm² at 2.31–2.45 Å, V–Sn 4.1 per nm² at 2.57–2.87 Å, V–P 8.3 per nm² at 2.61–2.72 Å, V–Cd 4.1 per nm² at 2.74–2.81 Å, Tc–Sn 4.1 per nm² at 2.94–3.05 Å, Tc–Cd 2.1 per nm² at 3.00 Å", "structure": {"cell_A": [[7.135, 0.0, 0.0], [-2.236, 6.775, 0.0], [0.0, 0.0, 48.0]], "symbols": "P Cd Sn P P Cd Sn P P Cd Sn P P Cd Sn P P Cd Sn P P Cd Sn P P Cd Sn P P Cd Sn P P Cd Sn P P Cd Sn P P Cd Sn P V Tc V Tc V Tc V Tc V Tc V Tc V Tc V Tc V Tc V Tc V Tc V Tc V Tc V Tc V Tc V Tc V Tc V Tc V Tc V Tc V Tc V Tc V Tc V Tc", "substrate_atoms": 44, "positions_from_the_learned_potential_A": [[2.39, 6.08, 6.92], [2.16, 3.69, 7.69], [6.72, 0.17, 7.72], [-0.14, 2.6, 7.19], [-1.05, 5.94, 9.34], [1.39, 6.76, 9.23], [5.98, 3.43, 9.35], [3.62, 2.55, 9.43], [0.04, 2.58, 11.42], [7.12, 0.01, 11.49], [2.43, 3.39, 11.48], [2.46, 5.91, 11.46], [3.6, 2.51, 13.51], [-1.12, 3.39, 13.55], [3.57, -0.0, 13.55], [-1.05, 5.95, 13.58], [2.52, 5.95, 15.6], [2.45, 3.39, 15.64], [0.0, 0.0, 15.64], [0.03, 2.51, 15.67], [-1.08, 5.9, 17.69], [1.33, 6.78, 17.73], [-1.12, 3.39, 17.73], [3.64, 2.57, 17.76], [0.07, 2.57, 19.78], [0.0, 0.0, 19.82], [2.45, 3.39, 19.82], [2.48, 5.9, 19.85], [3.6, 2.51, 21.87], [-1.12, 3.39, 21.91], [3.57, -0.0, 21.91], [-1.05, 5.95, 21.94], [2.51, 5.96, 24.0], [2.39, 3.42, 23.9], [4.89, 6.77, 23.97], [0.02, 2.52, 24.07], [-1.1, 5.89, 26.04], [1.34, 6.76, 26.12], [5.98, 3.34, 26.15], [3.6, 2.55, 25.96], [-0.42, 2.73, 28.57], [4.84, 6.65, 28.05], [2.68, 3.2, 28.2], [2.08, 6.15, 28.55], [2.19, 6.06, 41.08], [-0.2, 5.21, 41.03], [0.96, 4.37, 38.97], [3.25, 0.13, 38.97], [2.19, 6.06, 36.82], [-0.21, 5.21, 36.83], [0.96, 4.37, 34.68], [3.25, 0.13, 34.69], [2.19, 6.06, 32.46], [-0.2, 5.21, 32.54], [0.94, 4.38, 30.22], [3.23, 0.16, 30.44], [4.54, 4.37, 41.08], [2.14, 3.52, 41.03], [3.31, 2.68, 38.97], [3.36, 5.22, 38.97], [4.53, 4.37, 36.82], [2.13, 3.52, 36.83], [3.31, 2.68, 34.71], [3.36, 5.22, 34.68], [4.53, 4.38, 32.62], [2.12, 3.53, 32.52], [3.34, 2.65, 30.62], [3.4, 5.18, 30.31], [2.09, 0.98, 41.08], [6.82, 0.13, 41.03], [-1.38, 6.06, 38.97], [0.91, 1.83, 38.97], [2.08, 0.98, 36.82], [6.82, 0.13, 36.83], [-1.38, 6.07, 34.71], [0.9, 1.83, 34.68], [2.07, 0.99, 32.62], [6.82, 0.14, 32.49], [-1.35, 6.05, 30.55], [0.96, 1.81, 30.3], [-0.25, 2.67, 41.08], [4.48, 1.83, 41.03], [5.65, 0.98, 38.97], [5.7, 3.52, 38.97], [-0.26, 2.68, 36.82], [4.48, 1.83, 36.83], [5.65, 0.98, 34.68], [5.71, 3.52, 34.69], [-0.26, 2.67, 32.46], [4.49, 1.82, 32.57], [5.64, 1.0, 30.22], [5.67, 3.55, 30.45]], "relaxed_positions_A": [[2.39, 6.08, 6.92], [2.16, 3.69, 7.69], [6.72, 0.17, 7.72], [-0.14, 2.6, 7.19], [-1.05, 5.94, 9.34], [1.39, 6.76, 9.23], [5.98, 3.43, 9.35], [3.62, 2.55, 9.43], [0.04, 2.58, 11.42], [7.12, 0.01, 11.49], [2.43, 3.39, 11.48], [2.46, 5.91, 11.46], [3.6, 2.51, 13.51], [-1.12, 3.39, 13.55], [3.57, 0.0, 13.55], [-1.05, 5.95, 13.58], [2.52, 5.95, 15.6], [2.45, 3.39, 15.64], [0.0, 0.0, 15.64], [0.03, 2.51, 15.67], [-1.08, 5.9, 17.69], [1.33, 6.78, 17.73], [-1.12, 3.39, 17.73], [3.64, 2.57, 17.76], [0.07, 2.57, 19.78], [0.0, 0.0, 19.82], [2.45, 3.39, 19.82], [2.48, 5.9, 19.85], [3.6, 2.51, 21.87], [-1.12, 3.39, 21.91], [3.57, 0.0, 21.91], [-1.05, 5.95, 21.94], [2.5, 5.96, 23.98], [2.38, 3.4, 23.93], [4.89, 6.78, 23.98], [-0.01, 2.51, 24.05], [-1.08, 5.88, 26.02], [1.35, 6.78, 26.12], [5.96, 3.33, 26.16], [3.53, 2.58, 26.05], [-0.39, 2.74, 28.58], [4.84, 6.59, 28.07], [2.63, 3.27, 28.25], [2.04, 6.13, 28.53], [2.22, 6.06, 41.16], [-0.18, 5.21, 41.11], [0.99, 4.37, 39.05], [3.28, 0.13, 39.04], [2.21, 6.06, 36.9], [-0.18, 5.22, 36.91], [0.99, 4.37, 34.72], [3.28, 0.13, 34.74], [2.23, 6.05, 32.51], [-0.17, 5.21, 32.57], [0.93, 4.4, 30.27], [3.29, 0.13, 30.48], [4.56, 4.37, 41.16], [2.17, 3.52, 41.11], [3.33, 2.68, 39.05], [3.39, 5.22, 39.04], [4.56, 4.37, 36.9], [2.16, 3.52, 36.91], [3.33, 2.68, 34.78], [3.38, 5.22, 34.73], [4.56, 4.37, 32.66], [2.16, 3.53, 32.54], [3.38, 2.64, 30.63], [3.43, 5.2, 30.32], [2.12, 0.98, 41.16], [6.85, 0.13, 41.11], [-1.35, 6.06, 39.05], [0.94, 1.83, 39.04], [2.11, 0.98, 36.9], [6.85, 0.13, 36.91], [-1.35, 6.06, 34.77], [0.94, 1.83, 34.72], [2.11, 0.98, 32.65], [6.84, 0.13, 32.52], [-1.33, 6.05, 30.58], [0.97, 1.8, 30.35], [-0.23, 2.67, 41.16], [4.51, 1.83, 41.11], [5.68, 0.98, 39.05], [5.73, 3.52, 39.04], [-0.23, 2.68, 36.9], [4.5, 1.83, 36.91], [5.68, 0.98, 34.73], [5.73, 3.52, 34.73], [-0.22, 2.66, 32.51], [4.53, 1.81, 32.58], [5.65, 1.0, 30.18], [5.73, 3.52, 30.49]], "largest_force_eV_per_A": 0.064}, "notes_on_the_results": {"warnings": ["The Fermi level has reached r²SCAN's own conduction band, whose carriers hold it back, so the barriers are less sure. The edges are read just behind the relaxed atoms.", "A negative barrier's size isn't reliable, since the edges were corrected after the charge had settled, and the k-mesh misses the band's extremum. It means that there is little or no barrier, and that the other is about the gap."]}, "run_times": ["structure search with the learned potential PET-MAD and D3 (92 atoms): 99 s on 16 vCPUs (AMD EPYC).", "r²SCAN+rVV10 potentials and edges of a bulk crystal in our DFT code (8 atoms): 12 s on 16 vCPUs (AMD EPYC).", "HSE06 band edges of a bulk crystal in our DFT code (8 atoms): 9 s on 16 vCPUs (AMD EPYC).", "r²SCAN+rVV10 relaxation of a slab in our DFT code, 3 runs (44 to 92 atoms): 63 to 580 s each on 16 vCPUs (AMD EPYC).", "r²SCAN+rVV10 single point of a slab in our DFT code, 3 runs (44 to 92 atoms): 50 to 309 s each on 16 vCPUs (AMD EPYC)."]}